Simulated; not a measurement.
{"material": "C2/m TaSb₂(001) on I4/mmm Ba₂ZnN₂(110)", "family": "metals on semiconductors and insulators", "design": {"substrate": "Ba2ZnN2", "film": "TaSb2", "fit": 1}, "method": "One abrupt interface between two stoichiometric slabs in vacuum, at 0 K, with the film strained to the substrate. Indices are on the axes of each space group's standard setting. Each crystal was relaxed beforehand in r²SCAN+rVV10 in VASP. The learned potential PET-MAD ranked its faces and endings, and with D3 chose the arrangement, and but for magnetic metals and some other magnets set the film's thinning and inner displacements and each slab's far face, which DFT holds as they are. r²SCAN+rVV10 in our DFT code (PAW, 480 eV, dipole correction) relaxed up to 6 Å on each side of the interface, and the same atoms of each slab alone, for up to three pairs of endings. The values are those of the pair with the highest work of separation less the cost of its two cuts, which is the potential's less what the bare slabs gain in DFT. Band edges are those of the unstrained bulk crystals in HSE06, plus any spin–orbit shift from r²SCAN in VASP, lined up by the atoms' potentials in each slab's middle, and followed to the interface along any field there.", "check_against_measurements": {"summary": "The barriers were compared with published measurements on 249 pairs, whatever face was measured and with a pair's two barriers related by its measured gap, and were 0.45 eV off for electrons and 0.53 for holes (root mean square), with the largest misses on wide gaps. Their differences between two substrates under one metal beat predicting none, though for electrons only narrowly without the gaps of over 5 eV, but those between two metals on one substrate didn't: they were 0.44 eV off against 0.38, though 70% of those measured at 0.2 eV or more had the right sign. The works were compared with those of 62 pairs, mostly from liquid drops on ceramics or glass and then raised by 28% (the median by which the solid metals' calculated surface energies exceed their liquids' measured surface tensions), and were 0.76 J/m² too high on average, most of all on nitrides, SiC and diamond, and their differences were worse than predicting none (1.04 against 0.54 J/m²). The dipole is unchecked. Where two metals' barriers were calculated to differ by 0.65 eV or more, the measured difference was typically a third of that, so a ranking of metals is the calculation's, and may not hold in real contacts. The 25 electron barriers that were calculated at 0.6 eV or less, with 1.5 eV or more for holes, were 0.5 eV too low on average. About a fifth of the library was added after this comparison: most of its magnets, ordered alloys and semimetals, every crystal of over 24 atoms, and those with Pr, Nd or a noble gas. Eleven electron barriers with those metals, seven of them Cr's, were then 0.77 eV off, or 0.43 without Cr on BN, which was 2.2 eV too low. Three more were stopped unfinished.", "properties": {"electron barrier": {"bar": "missed, with an error in a change of substrate of 0.63 eV, against a bar of 0.40 and 1.31 for predicting no change", "least_change_taken_as_resolved": "0.65 eV"}, "hole barrier": {"bar": "missed, with an error in a change of substrate of 0.80 eV, against a bar of 0.40 and 1.71 for predicting no change", "least_change_taken_as_resolved": "0.8 eV"}}, "failed": {"a barrier's change between two metals on one substrate": "an error of 0.44 eV, against a bar of 0.40 and 0.38 for predicting no change", "work of separation": "an error in a change of 1.04 J/m², against a bar of 0.45 and 0.54 for predicting no change"}}, "known_limit": "Against measurements of liquid metals on crystals with a gap, this method's works of separation did worse than predicting no change. They are those of ideal, clean faces, and can be many times the measured ones, above all on diamond, SiC and nitrides. Our DFT code often warns that a k-mesh, which is shifted off Γ, lacks the crystal's symmetry. For 107 bulk crystals with that warning, the HSE06 gaps were within 0.1 eV of VASP's. Its effect on the slabs is untested.", "warnings": ["Nothing tests how far the two crystals would react in time, or whether this interface could be grown. Other faces, endings or oxygen contents can give very different values."], "caution": "Some of these results are doubtful; see the notes after them.", "substrate": {"formula": "Ba2ZnN2", "space_group": "I4/mmm", "lattice_lengths_A": [4.146, 4.146, 12.914], "face": "(110)", "cells_in_the_ending": 1, "outer_planes_before_relaxing": "Ba₂ZnN₂, Ba₂ZnN₂ at 2.9 Å", "on_the_relaxed_bare_face": "each element's outermost atom lies at a depth of 0.0 Å for Ba, 0.0 Å for Zn and 0.1 Å for N", "hse06_gap_eV": 1.18, "r2scan_rvv10_gap_without_spin_orbit_coupling_eV": 0.67, "spin_orbit_coupling_included": true, "bare_ionisation_energy_eV": 3.3, "bare_electron_affinity_eV": 2.12}, "film": {"formula": "TaSb2", "space_group": "C2/m", "lattice_lengths_A": [10.245, 3.672, 8.328], "face": "(001)", "cells_in_the_ending": 1, "outer_planes_before_relaxing": "Ta, Sb at 0.6 Å, Sb at 2.2 Å, Ta at 2.7 Å", "on_the_relaxed_bare_face": "each element's outermost atom lies at a depth of 0.0 Å for Sb and 0.1 Å for Ta", "note": "The lattice lengths are the unstrained crystal's, and the bare levels the strained film's.", "bare_work_function_eV": 3.81}, "fit": "6 cells of TaSb₂(001) on 3 of Ba₂ZnN₂(110), with [010] along [3-3-1], in 113.6 Å² and 192 atoms; the film is strained by +2.6% and −1.9% in the plane and −0.1% along its normal", "values": {"electron_barrier_eV": -0.03, "hole_barrier_eV": 1.22, "work_of_separation_J_per_m2": 2.15, "shortest_distance_across_A": 1.82, "interface_dipole_eV": 1.72}, "standard_errors": {"electron_barrier_eV": 0.2, "hole_barrier_eV": 0.2, "interface_dipole_eV": 0.2}, "definitions": {"electron_barrier_eV": "The substrate's conduction edge less the Fermi level.", "hole_barrier_eV": "The Fermi level less the substrate's valence edge.", "work_of_separation_J_per_m2": "The energy to part the interface into two relaxed slabs, with the film still strained.", "shortest_distance_across_A": "The shortest distance between an atom of the substrate and one of the film.", "interface_dipole_eV": "How far joining raises the film's levels against the substrate's, from where a common vacuum level puts them.", "standard_errors": "Rough allowances for tied endings, a field in a slab, charge in r²SCAN's bands or a semimetal's gap on the k-mesh. They aren't statistical, and leave out the method's own error."}, "search": ["the learned potential PET-MAD, with D3's dispersion, relaxed 30 placings of 3 pairs of endings, and has a work of separation of 2.38 J/m² for this one", "Ba₂ZnN₂ ends, before relaxing and in one cell of its face, in Ba₂ZnN₂, Ba₂ZnN₂ at 2.9 Å", "TaSb₂ ends, before relaxing and in one cell of its face, in Ta, Sb at 0.6 Å, Sb at 2.2 Å, Ta at 2.7 Å"], "other_endings": ["in the same DFT with TaSb₂ ending in Sb, Ta at 2.0 Å, Sb at 2.5 Å, which ranks 1.08 J/m² behind: electron barrier 0.02 eV, hole barrier 1.16 eV, dipole +2.50 eV and work of separation 0.93 J/m², with a bare work function of 4.65 eV for TaSb₂ and Sb–N nearest across (its joined cell's furthest atom, of Sb, moved 1.65 Å; less sure, for charge in r²SCAN's own bands, a rearranged joined cell and a rearranged bare slab)"], "bonding": "shortest distance across 1.82 Å (Ta–N, the film's atom first); contacts within 1.17 times their covalent radii and 0.7 Å of both atoms' shortest: Ta–N 3.5 per nm² at 1.82–1.85 Å, Ta–Zn 1.8 per nm² at 2.77–2.79 Å, Sb–Zn 0.9 per nm² at 2.91 Å, Sb–Ba 6.2 per nm² at 3.31–4.03 Å", "structure": {"cell_A": [[-8.795, -6.457, 0.0], [8.795, -6.457, 0.0], [0.0, 0.0, 50.4]], "symbols": "Ba Ba Zn N N Ba Ba Zn N N Ba Ba Zn N N Ba Ba Zn N N Ba Ba Zn N N Ba Ba Zn N N Ba Ba Zn N N Ba Ba Zn N N Ba Ba Zn N N Ba Ba Zn N N Ba Ba Zn N N Ba Ba Zn N N Ba Ba Zn N N Ba Ba Zn N N Ba Ba Zn N N Ba Ba Zn N N Ba Ba Zn N N Ba Ba Zn N N Ba Ba Zn N N Ba Ba Zn N N Ba Ba Zn N N Ba Ba Zn N N Ba Ba Zn N N Ba Ba Zn N N Sb Sb Ta Sb Sb Ta Sb Sb Ta Sb Sb Ta Sb Sb Ta Sb Sb Ta Sb Sb Ta Sb Sb Ta Sb Sb Ta Sb Sb Ta Sb Sb Ta Sb Sb Ta Sb Sb Ta Sb Sb Ta Sb Sb Ta Sb Sb Ta Sb Sb Ta Sb Sb Ta Sb Sb Ta Sb Sb Ta Sb Sb Ta Sb Sb Ta Sb Sb Ta Sb Sb Ta", "substrate_atoms": 120, "positions_from_the_learned_potential_A": [[0.0, -2.09, 7.35], [-2.93, -4.36, 7.35], [-0.01, -6.46, 7.37], [-0.0, -4.65, 7.49], [5.84, -8.28, 7.49], [5.86, -8.46, 10.26], [-0.0, -4.45, 10.26], [-2.94, -6.46, 10.17], [-2.94, -4.64, 10.16], [-0.01, -1.82, 10.16], [0.0, -2.01, 13.18], [-2.93, -4.45, 13.18], [0.0, -6.46, 13.18], [0.0, -4.63, 13.18], [5.86, -8.28, 13.18], [5.86, -8.46, 16.11], [-0.0, -4.45, 16.11], [-2.93, -6.46, 16.11], [-2.93, -4.63, 16.11], [0.0, -1.82, 16.11], [0.0, -2.01, 19.04], [-2.93, -4.45, 19.04], [0.0, -6.46, 19.04], [0.0, -4.63, 19.04], [5.86, -8.28, 19.04], [5.86, -8.46, 21.97], [-0.0, -4.45, 21.97], [-2.93, -6.46, 21.97], [-2.93, -4.63, 21.97], [0.0, -1.82, 21.97], [-0.11, -1.96, 24.69], [-2.88, -4.41, 24.8], [0.06, -6.54, 24.99], [0.17, -4.73, 24.82], [5.7, -8.15, 24.85], [6.08, -8.33, 27.7], [0.06, -4.08, 27.45], [-2.31, -6.05, 28.5], [-2.49, -4.57, 27.35], [-0.23, -0.83, 26.99], [-2.93, -8.55, 7.35], [2.93, -4.36, 7.35], [5.85, -6.46, 7.37], [5.86, -4.65, 7.49], [-5.89, -8.28, 7.49], [-5.87, -8.46, 10.26], [5.86, -4.45, 10.26], [2.93, -6.46, 10.17], [2.93, -4.64, 10.16], [-2.94, -8.28, 10.16], [-2.93, -8.46, 13.18], [2.93, -4.45, 13.18], [5.86, -6.46, 13.18], [5.86, -4.63, 13.18], [-5.86, -8.28, 13.18], [-5.86, -8.46, 16.11], [5.86, -4.45, 16.11], [2.93, -6.46, 16.11], [2.93, -4.63, 16.11], [-2.93, -8.28, 16.11], [-2.93, -8.46, 19.04], [2.93, -4.45, 19.04], [5.86, -6.46, 19.04], [5.86, -4.63, 19.04], [-5.86, -8.28, 19.04], [-5.86, -8.46, 21.97], [5.86, -4.45, 21.97], [2.93, -6.46, 21.97], [2.93, -4.63, 21.97], [-2.93, -8.28, 21.97], [-2.9, -8.4, 24.94], [2.92, -4.38, 24.73], [5.77, -6.32, 25.06], [5.76, -4.49, 25.28], [-5.83, -8.26, 24.85], [-6.44, -7.7, 27.58], [5.13, -4.09, 28.07], [1.58, -5.92, 29.67], [2.57, -3.54, 28.64], [-3.65, -7.7, 28.49], [2.93, -8.55, 7.35], [0.0, -10.82, 7.35], [-5.87, -6.46, 7.37], [-5.87, -4.65, 7.49], [-0.02, -8.28, 7.49], [-0.0, -8.46, 10.26], [-5.86, -4.45, 10.26], [8.79, -6.46, 10.17], [-0.01, -11.09, 10.16], [2.92, -8.28, 10.16], [2.93, -8.46, 13.18], [-0.0, -10.91, 13.18], [-5.86, -6.46, 13.18], [-5.86, -4.63, 13.18], [-0.0, -8.28, 13.18], [0.0, -8.46, 16.11], [-5.86, -4.45, 16.11], [0.0, 0.0, 16.11], [0.0, -11.09, 16.11], [2.93, -8.28, 16.11], [2.93, -8.46, 19.04], [-0.0, -10.91, 19.04], [-5.86, -6.46, 19.04], [-5.86, -4.63, 19.04], [-0.0, -8.28, 19.04], [0.0, -8.46, 21.97], [-5.86, -4.45, 21.97], [0.0, 0.0, 21.97], [-0.0, -11.09, 21.97], [2.93, -8.28, 21.97], [2.96, -8.5, 24.79], [-0.0, -11.09, 25.25], [-5.81, -6.43, 24.79], [-5.82, -4.62, 25.01], [0.01, -8.37, 25.2], [0.52, -8.4, 27.89], [-5.2, -4.66, 27.84], [8.34, -6.22, 28.52], [0.83, -10.95, 28.54], [3.42, -8.66, 28.57], [-2.86, -5.58, 43.05], [-2.7, -2.73, 42.43], [-3.59, -4.6, 40.4], [3.55, -8.59, 39.89], [-2.52, -2.95, 38.25], [-2.7, -5.86, 37.7], [3.7, -8.74, 35.7], [-3.6, -4.63, 35.23], [-1.6, -4.27, 33.2], [5.55, -8.31, 32.67], [-3.54, -4.7, 31.01], [3.57, -8.62, 30.4], [1.54, -8.81, 43.05], [1.7, -5.96, 42.43], [0.81, -7.82, 40.4], [-0.84, -5.36, 39.89], [1.88, -6.18, 38.25], [1.69, -9.08, 37.7], [-0.7, -5.51, 35.7], [0.8, -7.85, 35.23], [2.84, -7.52, 33.26], [1.18, -5.06, 32.76], [0.88, -8.1, 31.18], [-0.79, -5.56, 30.77], [0.07, -3.43, 43.05], [0.23, -0.57, 42.43], [-0.66, -2.44, 40.4], [6.49, -6.44, 39.89], [0.41, -0.8, 38.25], [0.23, -3.7, 37.7], [6.63, -6.59, 35.7], [-0.67, -2.47, 35.23], [1.33, -2.15, 33.23], [-0.24, -12.58, 32.82], [-0.51, -2.64, 30.9], [6.7, -6.51, 30.81], [4.47, -6.66, 43.05], [4.63, -3.8, 42.43], [3.74, -5.67, 40.4], [2.09, -3.21, 39.89], [4.81, -4.03, 38.25], [4.63, -6.93, 37.7], [2.23, -3.36, 35.7], [3.73, -5.7, 35.23], [5.77, -5.36, 33.21], [-4.69, -9.32, 32.61], [3.94, -5.86, 31.0], [2.23, -3.43, 30.45], [-5.79, -7.74, 43.05], [-5.63, -4.88, 42.43], [-6.52, -6.75, 40.4], [0.62, -10.74, 39.89], [-5.45, -5.11, 38.25], [-5.63, -8.01, 37.7], [0.76, -10.9, 35.7], [-6.53, -6.78, 35.23], [-4.52, -6.43, 33.23], [2.59, -10.46, 32.61], [-6.38, -6.97, 30.99], [0.64, -11.04, 30.38], [-1.4, -10.97, 43.05], [-1.23, -8.11, 42.43], [-2.12, -9.98, 40.4], [-3.77, -7.51, 39.89], [-1.06, -8.34, 38.25], [-1.24, -11.24, 37.7], [-3.63, -7.67, 35.7], [-2.14, -10.01, 35.23], [-0.15, -9.7, 33.28], [-1.82, -7.23, 32.78], [-1.97, -10.07, 31.04], [-3.57, -7.58, 30.34]], "relaxed_positions_A": [[0.0, -2.09, 7.35], [-2.93, -4.36, 7.35], [-0.01, -6.46, 7.37], [-0.0, -4.65, 7.49], [5.84, -8.28, 7.49], [5.86, -8.46, 10.26], [-0.0, -4.45, 10.26], [-2.94, -6.46, 10.17], [-2.94, -4.64, 10.16], [-0.01, -1.82, 10.16], [0.0, -2.01, 13.18], [-2.93, -4.45, 13.18], [0.0, -6.46, 13.18], [0.0, -4.63, 13.18], [5.86, -8.28, 13.18], [5.86, -8.46, 16.11], [0.0, -4.45, 16.11], [-2.93, -6.46, 16.11], [-2.93, -4.63, 16.11], [0.0, -1.82, 16.11], [0.0, -2.01, 19.04], [-2.93, -4.45, 19.04], [0.0, -6.46, 19.04], [0.0, -4.63, 19.04], [5.86, -8.28, 19.04], [5.86, -8.46, 21.97], [0.0, -4.45, 21.97], [-2.93, -6.46, 21.97], [-2.93, -4.63, 21.97], [0.0, -1.82, 21.97], [-0.13, -1.93, 24.7], [-2.9, -4.38, 24.81], [0.04, -6.5, 24.97], [0.08, -4.69, 24.76], [5.71, -8.11, 24.81], [6.03, -8.24, 27.69], [-0.0, -4.13, 27.44], [-2.23, -6.05, 28.49], [-2.55, -4.53, 27.35], [-0.22, -0.67, 26.92], [-2.93, -8.55, 7.35], [2.93, -4.36, 7.35], [5.85, -6.46, 7.37], [5.86, -4.65, 7.49], [-5.89, -8.28, 7.49], [-5.87, -8.46, 10.26], [5.86, -4.45, 10.26], [2.93, -6.46, 10.17], [2.93, -4.64, 10.16], [-2.94, -8.28, 10.16], [-2.93, -8.46, 13.18], [2.93, -4.45, 13.18], [5.86, -6.46, 13.18], [5.86, -4.63, 13.18], [-5.86, -8.28, 13.18], [-5.86, -8.46, 16.11], [5.86, -4.45, 16.11], [2.93, -6.46, 16.11], [2.93, -4.63, 16.11], [-2.93, -8.28, 16.11], [-2.93, -8.46, 19.04], [2.93, -4.45, 19.04], [5.86, -6.46, 19.04], [5.86, -4.63, 19.04], [-5.86, -8.28, 19.04], [-5.86, -8.46, 21.97], [5.86, -4.45, 21.97], [2.93, -6.46, 21.97], [2.93, -4.63, 21.97], [-2.93, -8.28, 21.97], [-2.88, -8.37, 24.92], [2.9, -4.42, 24.83], [5.78, -6.29, 25.02], [5.8, -4.46, 25.22], [-5.85, -8.26, 24.87], [-6.51, -7.76, 27.59], [5.22, -4.02, 28.01], [2.36, -5.75, 28.51], [2.57, -3.61, 28.66], [-3.74, -7.57, 28.52], [2.93, -8.55, 7.35], [0.0, -10.82, 7.35], [-5.87, -6.46, 7.37], [-5.87, -4.65, 7.49], [-0.02, -8.28, 7.49], [-0.0, -8.46, 10.26], [-5.86, -4.45, 10.26], [8.79, -6.46, 10.17], [-0.01, -11.09, 10.16], [2.92, -8.28, 10.16], [2.93, -8.46, 13.18], [0.0, -10.91, 13.18], [-5.86, -6.46, 13.18], [-5.86, -4.63, 13.18], [0.0, -8.28, 13.18], [0.0, -8.46, 16.11], [-5.86, -4.45, 16.11], [0.0, 0.0, 16.11], [0.0, -11.09, 16.11], [2.93, -8.28, 16.11], [2.93, -8.46, 19.04], [0.0, -10.91, 19.04], [-5.86, -6.46, 19.04], [-5.86, -4.63, 19.04], [0.0, -8.28, 19.04], [0.0, -8.46, 21.97], [-5.86, -4.45, 21.97], [0.0, 0.0, 21.97], [0.0, -11.09, 21.97], [2.93, -8.28, 21.97], [2.93, -8.46, 24.86], [-0.0, -11.12, 25.31], [-5.82, -6.43, 24.81], [-5.81, -4.63, 24.98], [0.0, -8.33, 25.15], [0.61, -8.32, 27.87], [-5.16, -4.79, 27.89], [8.31, -6.15, 28.52], [0.84, -10.93, 28.56], [3.5, -8.82, 28.68], [-2.83, -5.59, 43.06], [-2.67, -2.73, 42.43], [-3.56, -4.6, 40.4], [3.58, -8.59, 39.89], [-2.49, -2.96, 38.26], [-2.67, -5.86, 37.7], [3.73, -8.75, 35.71], [-3.57, -4.63, 35.23], [-1.55, -4.31, 33.19], [5.58, -8.28, 32.72], [-3.45, -4.74, 31.07], [3.63, -8.73, 30.49], [1.57, -8.82, 43.06], [1.73, -5.96, 42.43], [0.84, -7.83, 40.4], [-0.81, -5.37, 39.89], [1.9, -6.19, 38.26], [1.72, -9.09, 37.7], [-0.67, -5.52, 35.71], [0.83, -7.86, 35.23], [2.84, -7.53, 33.27], [1.22, -5.07, 32.79], [0.95, -8.0, 31.15], [-0.66, -5.51, 30.71], [0.1, -3.44, 43.06], [0.26, -0.58, 42.43], [-0.63, -2.45, 40.4], [6.52, -6.44, 39.89], [0.44, -0.81, 38.26], [0.26, -3.71, 37.7], [6.66, -6.6, 35.71], [-0.64, -2.48, 35.23], [1.36, -2.15, 33.22], [-0.24, -12.56, 32.8], [-0.51, -2.64, 30.92], [6.71, -6.51, 30.78], [4.5, -6.67, 43.06], [4.66, -3.81, 42.43], [3.77, -5.68, 40.4], [2.12, -3.21, 39.89], [4.84, -4.04, 38.26], [4.66, -6.94, 37.7], [2.26, -3.37, 35.71], [3.76, -5.71, 35.23], [5.8, -5.35, 33.17], [-4.68, -9.31, 32.62], [3.94, -5.91, 30.94], [2.2, -3.55, 30.47], [-5.76, -7.74, 43.06], [-5.6, -4.88, 42.43], [-6.49, -6.75, 40.4], [0.65, -10.75, 39.89], [-5.42, -5.11, 38.26], [-5.61, -8.01, 37.7], [0.79, -10.9, 35.71], [-6.5, -6.78, 35.23], [-4.5, -6.44, 33.22], [2.6, -10.45, 32.68], [-6.35, -7.01, 31.0], [0.69, -11.0, 30.4], [-1.37, -10.97, 43.06], [-1.2, -8.11, 42.43], [-2.09, -9.98, 40.4], [-3.74, -7.52, 39.89], [-1.03, -8.34, 38.26], [-1.21, -11.24, 37.7], [-3.6, -7.67, 35.71], [-2.11, -10.01, 35.23], [-0.12, -9.67, 33.27], [-1.77, -7.19, 32.74], [-1.94, -10.09, 31.03], [-3.54, -7.57, 30.36]], "largest_force_eV_per_A": 0.067}, "notes_on_the_results": {"warnings": ["The Fermi level has reached r²SCAN's own conduction band, whose carriers hold it back, so the barriers are less sure. The edges are read just behind the relaxed atoms.", "A negative barrier's size isn't reliable, since the edges were corrected after the charge had settled, and the k-mesh misses the band's extremum. It means that there is little or no barrier, and that the other is about the gap.", "TaSb₂ has few states at its Fermi level, which its faces, strain or doping can therefore move, and it's calculated without spin–orbit coupling.", "The joined cell has rearranged, moving an atom of N in Ba₂ZnN₂ by 1.5 Å, and another search could end elsewhere.", "The crystals have begun to react or mix, and the values include that. These atoms have lost at least half of their shortest bonds to their own crystal, and are bonded to the other: 1 Zn of Ba₂ZnN₂ (from N to Sb) and 1 N of Ba₂ZnN₂ (from Zn to Ta)."]}, "run_times": ["structure search with the learned potential PET-MAD and D3 (192 atoms): 298 s on 16 vCPUs (AMD EPYC).", "r²SCAN+rVV10 potentials and edges of a bulk crystal in our DFT code (5 atoms): 5 s on 16 vCPUs (AMD EPYC).", "HSE06 band edges of a bulk crystal in our DFT code (5 atoms): 9 s on 16 vCPUs (Intel Xeon).", "r²SCAN+rVV10 relaxation of a slab in our DFT code, 5 runs (72 to 192 atoms): 88 to 1,660 s each on 16 vCPUs (Intel Xeon).", "r²SCAN+rVV10 single point of a slab in our DFT code, 2 runs (192 atoms): 401 to 674 s each on 60 vCPUs (Intel Xeon).", "r²SCAN+rVV10 single point of a slab in our DFT code, 3 runs (72 to 120 atoms): 142 to 255 s each on 16 vCPUs (Intel Xeon)."]}